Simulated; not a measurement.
{"material": "P4/mmm NbRu(111) on Cmc2₁ Cs₂S₃(110)", "family": "metals on semiconductors and insulators", "design": {"substrate": "Cs2S3", "film": "NbRu", "fit": 1}, "method": "One abrupt interface between two stoichiometric slabs in vacuum, at 0 K, with the film strained to the substrate. Indices are on the axes of each space group's standard setting. Each crystal was relaxed beforehand in r²SCAN+rVV10 in VASP. The learned potential PET-MAD ranked its faces and endings, and with D3 chose the arrangement, and but for magnetic metals and some other magnets set the film's thinning and inner displacements and each slab's far face, which DFT holds as they are. r²SCAN+rVV10 in our DFT code (PAW, 480 eV, dipole correction) relaxed up to 6 Å on each side of the interface, and the same atoms of each slab alone, for up to three pairs of endings. The values are those of the pair with the highest work of separation less the cost of its two cuts, which is the potential's less what the bare slabs gain in DFT. Band edges are those of the unstrained bulk crystals in HSE06, plus any spin–orbit shift from r²SCAN in VASP, lined up by the atoms' potentials in each slab's middle, and followed to the interface along any field there.", "check_against_measurements": {"summary": "The barriers were compared with published measurements on 249 pairs, whatever face was measured and with a pair's two barriers related by its measured gap, and were 0.45 eV off for electrons and 0.53 for holes (root mean square), with the largest misses on wide gaps. Their differences between two substrates under one metal beat predicting none, though for electrons only narrowly without the gaps of over 5 eV, but those between two metals on one substrate didn't: they were 0.44 eV off against 0.38, though 70% of those measured at 0.2 eV or more had the right sign. The works were compared with those of 62 pairs, mostly from liquid drops on ceramics or glass and then raised by 28% (the median by which the solid metals' calculated surface energies exceed their liquids' measured surface tensions), and were 0.76 J/m² too high on average, most of all on nitrides, SiC and diamond, and their differences were worse than predicting none (1.04 against 0.54 J/m²). The dipole is unchecked. Where two metals' barriers were calculated to differ by 0.65 eV or more, the measured difference was typically a third of that, so a ranking of metals is the calculation's, and may not hold in real contacts. The 25 electron barriers that were calculated at 0.6 eV or less, with 1.5 eV or more for holes, were 0.5 eV too low on average. About a fifth of the library was added after this comparison: most of its magnets, ordered alloys and semimetals, every crystal of over 24 atoms, and those with Pr, Nd or a noble gas. Eleven electron barriers with those metals, seven of them Cr's, were then 0.77 eV off, or 0.43 without Cr on BN, which was 2.2 eV too low. Three more were stopped unfinished.", "properties": {"electron barrier": {"bar": "missed, with an error in a change of substrate of 0.63 eV, against a bar of 0.40 and 1.31 for predicting no change", "least_change_taken_as_resolved": "0.65 eV"}, "hole barrier": {"bar": "missed, with an error in a change of substrate of 0.80 eV, against a bar of 0.40 and 1.71 for predicting no change", "least_change_taken_as_resolved": "0.8 eV"}}, "failed": {"a barrier's change between two metals on one substrate": "an error of 0.44 eV, against a bar of 0.40 and 0.38 for predicting no change", "work of separation": "an error in a change of 1.04 J/m², against a bar of 0.45 and 0.54 for predicting no change"}}, "known_limit": "Against measurements of liquid metals on crystals with a gap, this method's works of separation did worse than predicting no change. They are those of ideal, clean faces, and can be many times the measured ones, above all on diamond, SiC and nitrides.", "warnings": ["Nothing tests how far the two crystals would react in time, or whether this interface could be grown. Other faces, endings or oxygen contents can give very different values."], "caution": "Some of these results are doubtful; see the notes after them.", "substrate": {"formula": "Cs2S3", "space_group": "Cmc2_1", "lattice_lengths_A": [7.67, 10.953, 7.985], "face": "(110)", "cells_in_the_ending": 1, "outer_planes_before_relaxing": "CsS, S at 1.4 Å, Cs at 2.1 Å, S at 2.4 Å", "on_the_relaxed_bare_face": "each element's outermost atom lies at a depth of 0.0 Å for Cs and 0.0 Å for S", "hse06_gap_eV": 2.42, "r2scan_rvv10_gap_without_spin_orbit_coupling_eV": 1.62, "spin_orbit_coupling_included": true, "bare_ionisation_energy_eV": 3.89, "bare_electron_affinity_eV": 1.48}, "film": {"formula": "NbRu", "space_group": "P4/mmm", "lattice_lengths_A": [3.039, 3.039, 3.399], "face": "(111)", "cells_in_the_ending": 1, "outer_planes_before_relaxing": "Ru, Nb at 0.9 Å, Ru at 1.8 Å, Nb at 2.7 Å", "on_the_relaxed_bare_face": "each element's outermost atom lies at a depth of 0.0 Å for Ru and 0.5 Å for Nb", "note": "The lattice lengths are the unstrained crystal's, and the bare levels the strained film's.", "bare_work_function_eV": 4.4}, "fit": "6 cells of NbRu(111) on 2 of Cs₂S₃(110), with [11-2] along [001], in 106.8 Å² and 144 atoms; the film is strained by +3.7% and −0.7% in the plane and −1.9% along its normal", "values": {"electron_barrier_eV": 1.77, "hole_barrier_eV": 0.65, "work_of_separation_J_per_m2": 1.82, "shortest_distance_across_A": 2.37, "interface_dipole_eV": 1.15}, "standard_errors": {}, "definitions": {"electron_barrier_eV": "The substrate's conduction edge less the Fermi level.", "hole_barrier_eV": "The Fermi level less the substrate's valence edge.", "work_of_separation_J_per_m2": "The energy to part the interface into two relaxed slabs, with the film still strained.", "shortest_distance_across_A": "The shortest distance between an atom of the substrate and one of the film.", "interface_dipole_eV": "How far joining raises the film's levels against the substrate's, from where a common vacuum level puts them."}, "search": ["the learned potential PET-MAD, with D3's dispersion, relaxed 32 placings of 2 pairs of endings, and has a work of separation of 1.61 J/m² for this one", "Cs₂S₃ ends, before relaxing and in one cell of its face, in CsS, S at 1.4 Å, Cs at 2.1 Å, S at 2.4 Å", "NbRu ends, before relaxing and in one cell of its face, in Ru, Nb at 0.9 Å, Ru at 1.8 Å, Nb at 2.7 Å"], "other_endings": ["in the same DFT with NbRu ending in Nb, Ru at 0.9 Å, Nb at 1.8 Å, Ru at 2.7 Å, which ranks 0.51 J/m² behind: electron barrier 1.95 eV, hole barrier 0.46 eV, dipole −0.28 eV and work of separation 1.35 J/m², with a bare work function of 3.15 eV for NbRu and Nb–S nearest across (its joined cell's furthest atom, of S, moved 2.65 Å; less sure, for charge in r²SCAN's own bands, a rearranged joined cell and the start of a reaction or of mixing)"], "bonding": "shortest distance across 2.37 Å (Ru–S, the film's atom first); contacts within 1.17 times their covalent radii and 0.7 Å of both atoms' shortest: Ru–S 7.5 per nm² at 2.37–2.53 Å, Nb–S 3.7 per nm² at 2.39–2.47 Å, Nb–Cs 0.9 per nm² at 3.70 Å, Ru–Cs 0.9 per nm² at 4.21 Å", "structure": {"cell_A": [[0.0, 7.985, 0.0], [-13.371, 0.0, 0.0], [0.0, 0.0, 44.8]], "symbols": "Cs S S Cs S S Cs S S Cs Cs S S Cs S S Cs S S Cs Cs S S Cs S S Cs S S Cs Cs S S Cs S S Cs S S Cs Cs S S Cs S S Cs S S Cs Cs S S Cs S S Cs S S Cs Nb Ru Nb Ru Nb Ru Nb Ru Nb Ru Nb Ru Nb Ru Nb Ru Nb Ru Nb Ru Nb Ru Nb Ru Nb Ru Nb Ru Nb Ru Nb Ru Nb Ru Nb Ru Nb Ru Nb Ru Nb Ru Nb Ru Nb Ru Nb Ru Nb Ru Nb Ru Nb Ru Nb Ru Nb Ru Nb Ru Nb Ru Nb Ru Nb Ru Nb Ru Nb Ru Nb Ru Nb Ru Nb Ru Nb Ru Nb Ru Nb Ru Nb Ru", "substrate_atoms": 60, "positions_from_the_learned_potential_A": [[-6.36, 7.78, 7.01], [-3.03, 6.79, 7.06], [-4.19, 5.6, 8.3], [-3.22, 1.89, 8.87], [-6.56, 2.61, 9.26], [-4.72, 6.73, 9.98], [-1.37, 5.74, 10.13], [-0.49, 1.47, 10.9], [-1.84, 2.65, 11.99], [-5.18, 3.95, 12.29], [-3.97, 7.94, 13.14], [-0.62, 6.64, 13.44], [-1.95, 5.49, 14.55], [-1.0, 1.72, 15.22], [-4.31, 2.65, 15.53], [-2.54, 6.64, 16.18], [-5.86, 5.72, 16.49], [-4.91, 1.49, 17.16], [-6.24, 2.65, 18.27], [-2.89, 3.95, 18.57], [-1.68, 7.94, 19.42], [-4.95, 6.62, 19.77], [-6.32, 5.33, 20.7], [-5.68, 1.71, 21.71], [-2.58, 1.43, 23.07], [-0.57, 6.7, 22.18], [-4.12, 6.45, 23.23], [-1.92, 0.61, 24.94], [-4.44, 3.87, 25.39], [-1.01, 4.06, 23.97], [-13.04, 7.78, 7.01], [-9.72, 6.79, 7.06], [-10.87, 5.6, 8.3], [-9.91, 1.89, 8.87], [-13.25, 2.61, 9.26], [-11.41, 6.73, 9.98], [-8.05, 5.74, 10.13], [-7.18, 1.47, 10.9], [-8.52, 2.65, 11.99], [-11.86, 3.95, 12.29], [-10.65, 7.94, 13.14], [-7.31, 6.64, 13.44], [-8.64, 5.49, 14.55], [-7.68, 1.72, 15.22], [-11.0, 2.65, 15.53], [-9.23, 6.64, 16.18], [-12.55, 5.72, 16.49], [-11.59, 1.49, 17.16], [-12.92, 2.65, 18.27], [-9.58, 3.95, 18.57], [-8.37, 7.94, 19.42], [-11.65, 6.64, 19.76], [-13.06, 5.46, 20.76], [-12.28, 1.74, 21.75], [-9.01, 1.32, 22.98], [-7.3, 6.5, 22.11], [-10.67, 6.37, 23.12], [-9.08, 0.66, 25.01], [-11.07, 3.94, 25.31], [-7.69, 3.93, 24.18], [-5.51, 4.53, 37.79], [-5.51, 1.86, 36.99], [-3.28, 3.19, 36.39], [-3.28, 0.52, 35.32], [-5.51, 1.87, 34.43], [-3.28, 3.19, 33.62], [-3.29, 0.6, 32.63], [-5.51, 2.03, 31.74], [-3.3, 3.34, 30.91], [-3.3, 0.66, 29.93], [-5.5, 2.06, 28.99], [-3.25, 3.29, 28.34], [-3.27, 0.57, 27.06], [-5.27, 1.92, 26.59], [-7.73, 0.54, 37.79], [-7.74, 5.85, 36.99], [-5.51, 7.18, 36.39], [-5.51, 4.51, 35.32], [-7.74, 5.86, 34.43], [-5.51, 7.18, 33.62], [-5.51, 4.59, 32.63], [-7.74, 6.02, 31.74], [-5.53, 7.38, 30.9], [-5.53, 4.76, 29.95], [-7.76, 6.14, 29.06], [-5.48, 7.39, 28.22], [-5.66, 4.78, 27.27], [-7.73, 6.23, 26.68], [-9.96, 4.53, 37.79], [-9.97, 1.86, 36.99], [-7.74, 3.19, 36.39], [-7.74, 0.52, 35.32], [-9.97, 1.87, 34.43], [-7.74, 3.19, 33.62], [-7.74, 0.6, 32.63], [-9.97, 2.03, 31.74], [-7.74, 3.37, 30.9], [-7.72, 0.76, 29.9], [-9.94, 2.04, 28.96], [-7.75, 3.4, 28.31], [-7.65, 0.83, 27.05], [-10.36, 1.94, 26.51], [-12.19, 0.54, 37.79], [-12.2, 5.85, 36.99], [-9.97, 7.18, 36.39], [-9.97, 4.51, 35.32], [-12.2, 5.86, 34.43], [-9.97, 7.18, 33.62], [-9.97, 4.59, 32.63], [-12.2, 6.02, 31.74], [-9.96, 7.38, 30.9], [-9.97, 4.72, 29.95], [-12.17, 6.0, 29.03], [-10.0, 7.4, 28.25], [-9.87, 4.73, 27.26], [-12.29, 5.71, 26.65], [-1.05, 4.53, 37.79], [-1.05, 1.86, 36.99], [-12.2, 3.19, 36.39], [-12.2, 0.52, 35.32], [-1.05, 1.87, 34.43], [-12.2, 3.19, 33.62], [-12.2, 0.6, 32.63], [-1.06, 2.03, 31.74], [-12.19, 3.33, 30.9], [-12.21, 0.68, 29.92], [-1.1, 1.95, 29.05], [-12.22, 3.28, 28.35], [-12.26, 0.6, 27.18], [-0.91, 1.94, 26.63], [-3.28, 0.54, 37.79], [-3.28, 5.85, 36.99], [-1.05, 7.18, 36.39], [-1.05, 4.51, 35.32], [-3.28, 5.86, 34.43], [-1.06, 7.18, 33.62], [-1.06, 4.59, 32.63], [-3.29, 6.02, 31.74], [-1.06, 7.32, 30.92], [-1.05, 4.69, 29.95], [-3.31, 6.01, 29.04], [-1.08, 7.28, 28.27], [-1.04, 4.61, 27.32], [-3.23, 5.8, 26.66]], "relaxed_positions_A": [[-6.36, 7.78, 7.01], [-3.03, 6.79, 7.06], [-4.19, 5.6, 8.3], [-3.22, 1.89, 8.87], [-6.56, 2.61, 9.26], [-4.72, 6.73, 9.98], [-1.37, 5.74, 10.13], [-0.49, 1.47, 10.9], [-1.84, 2.65, 11.99], [-5.18, 3.95, 12.29], [-3.97, 7.94, 13.14], [-0.62, 6.64, 13.44], [-1.95, 5.49, 14.55], [-1.0, 1.72, 15.22], [-4.31, 2.65, 15.53], [-2.54, 6.64, 16.18], [-5.86, 5.72, 16.49], [-4.91, 1.49, 17.16], [-6.24, 2.65, 18.27], [-2.89, 3.95, 18.57], [-1.68, 7.94, 19.42], [-4.85, 6.63, 19.83], [-6.27, 5.44, 20.8], [-5.75, 1.76, 21.53], [-2.96, 1.6, 23.43], [-0.46, 6.86, 22.35], [-3.86, 6.3, 23.19], [-1.98, 0.82, 25.1], [-4.36, 3.94, 25.68], [-0.62, 3.94, 23.84], [-13.04, 7.78, 7.01], [-9.72, 6.79, 7.06], [-10.87, 5.6, 8.3], [-9.91, 1.89, 8.87], [-13.25, 2.61, 9.26], [-11.41, 6.73, 9.98], [-8.05, 5.74, 10.13], [-7.18, 1.47, 10.9], [-8.52, 2.65, 11.99], [-11.86, 3.95, 12.29], [-10.65, 7.94, 13.14], [-7.31, 6.64, 13.44], [-8.64, 5.49, 14.55], [-7.68, 1.72, 15.22], [-11.0, 2.65, 15.53], [-9.23, 6.64, 16.18], [-12.55, 5.72, 16.49], [-11.59, 1.49, 17.16], [-12.92, 2.65, 18.27], [-9.58, 3.95, 18.57], [-8.37, 7.94, 19.42], [-11.73, 6.68, 19.74], [-13.09, 5.59, 20.87], [-12.12, 1.8, 21.46], [-9.03, 2.44, 21.57], [-7.07, 6.58, 22.34], [-10.38, 6.41, 22.93], [-9.13, -0.03, 25.85], [-11.0, 4.06, 25.61], [-7.75, 3.66, 24.18], [-5.44, 4.16, 37.98], [-5.45, 1.49, 37.18], [-3.22, 2.82, 36.58], [-3.22, 0.15, 35.51], [-5.45, 1.5, 34.62], [-3.22, 2.82, 33.81], [-3.22, 0.23, 32.82], [-5.45, 1.66, 31.93], [-3.25, 3.13, 31.08], [-3.25, 0.46, 30.15], [-5.36, 1.98, 29.24], [-3.15, 3.2, 28.52], [-3.14, 0.46, 27.25], [-5.08, 1.92, 26.83], [-7.67, 0.17, 37.98], [-7.67, 5.48, 37.18], [-5.45, 6.81, 36.58], [-5.45, 4.14, 35.51], [-7.68, 5.5, 34.62], [-5.45, 6.82, 33.81], [-5.45, 4.23, 32.82], [-7.68, 5.65, 31.93], [-5.56, 7.16, 31.02], [-5.49, 4.7, 30.08], [-7.84, 6.12, 29.38], [-5.46, 7.34, 28.34], [-5.67, 4.78, 27.49], [-7.87, 6.09, 26.93], [-9.9, 4.16, 37.98], [-9.9, 1.49, 37.18], [-7.67, 2.82, 36.58], [-7.67, 0.15, 35.51], [-9.9, 1.5, 34.62], [-7.68, 2.82, 33.81], [-7.68, 0.23, 32.82], [-9.91, 1.66, 31.93], [-7.6, 3.16, 31.03], [-7.66, 0.8, 29.94], [-9.91, 1.95, 29.12], [-7.68, 3.39, 28.38], [-7.47, 0.93, 27.32], [-10.32, 1.99, 26.68], [-12.13, 0.17, 37.98], [-12.13, 5.48, 37.18], [-9.9, 6.81, 36.58], [-9.9, 4.14, 35.51], [-12.13, 5.5, 34.62], [-9.91, 6.82, 33.81], [-9.91, 4.23, 32.82], [-12.14, 5.65, 31.93], [-9.93, 7.13, 30.97], [-9.92, 4.35, 30.28], [-12.03, 5.96, 29.29], [-10.01, 7.54, 28.19], [-9.84, 4.74, 27.6], [-12.29, 5.74, 26.84], [-0.98, 4.16, 37.98], [-0.99, 1.49, 37.18], [-12.13, 2.82, 36.58], [-12.13, 0.15, 35.51], [-0.99, 1.5, 34.62], [-12.13, 2.82, 33.81], [-12.14, 0.23, 32.82], [-0.99, 1.66, 31.93], [-12.17, 3.08, 31.04], [-12.14, 0.69, 29.99], [-1.06, 1.81, 29.2], [-12.18, 3.25, 28.48], [-12.25, 0.56, 27.29], [-0.86, 2.07, 26.78], [-3.21, 0.17, 37.98], [-3.22, 5.48, 37.18], [-0.99, 6.81, 36.58], [-0.99, 4.14, 35.51], [-3.22, 5.5, 34.62], [-0.99, 6.82, 33.81], [-0.99, 4.23, 32.82], [-3.22, 5.65, 31.93], [-0.89, 7.08, 31.04], [-0.99, 4.48, 30.18], [-3.23, 5.87, 29.26], [-1.0, 7.22, 28.41], [-0.95, 4.54, 27.47], [-3.13, 5.71, 26.89]], "largest_force_eV_per_A": 0.031}, "notes_on_the_results": {"warnings": ["The joined cell has rearranged, moving an atom of S in Cs₂S₃ by 2.9 Å, and another search could end elsewhere.", "The crystals have begun to react or mix, and the values include that. These atoms have lost at least half of their shortest bonds to their own crystal, and are bonded to the other: 1 S of Cs₂S₃ (from S to Ru) and 3 S of Cs₂S₃ (from S to Nb)."]}, "run_times": ["structure search with the learned potential PET-MAD and D3 (144 atoms): 308 s on 16 vCPUs (Intel Xeon).", "r²SCAN+rVV10 potentials and edges of a bulk crystal in our DFT code (10 atoms): 7 s on 16 vCPUs (AMD EPYC).", "HSE06 band edges of a bulk crystal in our DFT code (10 atoms): 14 s on 16 vCPUs (AMD EPYC).", "r²SCAN+rVV10 relaxation of a slab in our DFT code, 5 runs (60 to 144 atoms): 73 to 2,191 s each on 16 vCPUs (Intel Xeon).", "r²SCAN+rVV10 single point of a slab in our DFT code, 2 runs (144 atoms): 276 to 462 s each on 60 vCPUs (Intel Xeon).", "r²SCAN+rVV10 single point of a slab in our DFT code, 3 runs (60 to 84 atoms): 64 to 321 s each on 16 vCPUs (AMD EPYC, Intel Xeon)."]}